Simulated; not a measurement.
{"material": "P-62m NaO(10-10) on P4/nmm BaHCl(001)", "family": "junctions of semiconductors and insulators", "design": {"substrate": "BaHCl", "film": "NaO", "fit": 1}, "method": "One abrupt interface between two stoichiometric slabs in vacuum, at 0 K, with the film strained to the substrate. Indices are on the axes of each space group's standard setting. Each crystal was relaxed beforehand in r²SCAN+rVV10 in VASP. The learned potential PET-MAD ranked its faces and endings, and with D3 chose the arrangement, and but for magnetic metals and some other magnets set the film's thinning and inner displacements and each slab's far face, which DFT holds as they are. r²SCAN+rVV10 in our DFT code (PAW, 480 eV, dipole correction) relaxed up to 6 Å on each side of the interface, and the same atoms of each slab alone, for up to three pairs of endings. The values are those of the pair with the highest work of separation less the cost of its two cuts, which is the potential's less what the bare slabs gain in DFT. Band edges are those of the unstrained bulk crystals in HSE06, plus any spin–orbit shift from r²SCAN in VASP, lined up by the atoms' potentials in each slab's middle, and followed to the interface along any field there.", "check_against_measurements": {"summary": "The valence offsets were compared with published measurements on 103 pairs, whatever face was measured, and the conduction offsets on 40, many of them derived from measured gaps. They were 0.91 and 0.93 eV off (root mean square). Half of the valence offsets were within 0.38 eV, but 19 missed by over 1 eV, and the worst by 3.9 eV. Sorted afterwards, those with a face that is said to be made neutral by a partly filled plane, or with a warning of a field, did no better than predicting no change, and those with a gap of over 6 eV were about 1.2 eV off. The work and the dipole are unchecked. About a fifth of the library was added after this comparison: most of its magnets, ordered alloys and semimetals, every crystal of over 24 atoms, and those with Pr, Nd or a noble gas.", "properties": {"valence offset": {"bar": "missed, with a mean error in a change of 0.92 eV, against a bar of 0.35 and 1.76 for predicting no change", "least_change_taken_as_resolved": "0.95 eV"}, "conduction offset": {"bar": "missed, with a mean error in a change of 0.70 eV, against a bar of 0.35 and 1.42 for predicting no change", "least_change_taken_as_resolved": "0.95 eV"}}}, "warnings": ["Nothing tests how far the two crystals would react in time, or whether this interface could be grown. Other faces, endings or oxygen contents can give very different values."], "caution": "Some of these results are doubtful; see the notes after them.", "substrate": {"formula": "BaHCl", "space_group": "P4/nmm", "lattice_lengths_A": [4.369, 4.369, 7.188], "face": "(001)", "cells_in_the_ending": 1, "outer_planes_before_relaxing": "Cl, Ba at 1.0 Å, H₂ at 2.5 Å", "on_the_relaxed_bare_face": "each element's outermost atom lies at a depth of 0.0 Å for Cl, 1.0 Å for Ba and 2.5 Å for H", "hse06_gap_eV": 4.43, "r2scan_rvv10_gap_without_spin_orbit_coupling_eV": 3.65, "spin_orbit_coupling_included": true, "bare_ionisation_energy_eV": 6.4, "bare_electron_affinity_eV": 1.96}, "film": {"formula": "NaO", "space_group": "P-62m", "lattice_lengths_A": [6.106, 6.106, 4.4], "face": "(10-10)", "cells_in_the_ending": 1, "outer_planes_before_relaxing": "NaO₂, Na at 0.3 Å, Na₂O₂ at 1.9 Å", "on_the_relaxed_bare_face": "each element's outermost atom lies at a depth of 0.0 Å for Na and 0.0 Å for O", "note": "The lattice lengths are the unstrained crystal's, and the bare levels the strained film's.", "hse06_gap_eV": 3.98, "r2scan_rvv10_gap_without_spin_orbit_coupling_eV": 2.45, "spin_orbit_coupling_included": false, "bare_ionisation_energy_eV": 4.53, "bare_electron_affinity_eV": 0.55}, "fit": "3 cells of NaO(10-10) on 4 of BaHCl(001), with [0001] along [100], in 76.4 Å² and 216 atoms; the film is strained by −0.7% and −4.6% in the plane and +2.0% along its normal", "values": {"valence_offset_eV": -0.0, "conduction_offset_eV": -0.46, "work_of_separation_J_per_m2": 0.7, "shortest_distance_across_A": 2.49, "interface_dipole_eV": -1.87, "alignment": "between types I and II, as the two valence edges are nearly level"}, "standard_errors": {}, "definitions": {"valence_offset_eV": "The film's valence edge less the substrate's.", "conduction_offset_eV": "The film's conduction edge less the substrate's.", "work_of_separation_J_per_m2": "The energy to part the interface into two relaxed slabs, with the film still strained.", "shortest_distance_across_A": "The shortest distance between an atom of the substrate and one of the film.", "interface_dipole_eV": "How far joining raises the film's levels against the substrate's, from where a common vacuum level puts them."}, "search": ["the learned potential PET-MAD, with D3's dispersion, relaxed 32 placings, and has a work of separation of 0.91 J/m² for this one", "BaHCl ends, before relaxing and in one cell of its face, in Cl, Ba at 1.0 Å, H₂ at 2.5 Å", "NaO ends, before relaxing and in one cell of its face, in NaO₂, Na at 0.3 Å, Na₂O₂ at 1.9 Å"], "other_endings": [], "bonding": "shortest distance across 2.49 Å (Na–Cl, the film's atom first); contacts within 1.17 times their covalent radii and 0.7 Å of both atoms' shortest: Na–Cl 9.2 per nm² at 2.49–3.05 Å, O–Ba 6.5 per nm² at 2.77–2.96 Å, Na–Ba 1.3 per nm² at 3.37 Å", "structure": {"cell_A": [[4.369, 0.0, 0.0], [0.0, 17.476, 0.0], [0.0, 0.0, 56.0]], "symbols": "Cl Ba H H Ba Cl Cl Ba H H Ba Cl Cl Ba H H Ba Cl Cl Ba H H Ba Cl Cl Ba H H Ba Cl Cl Ba H H Ba Cl Cl Ba H H Ba Cl Cl Ba H H Ba Cl Cl Ba H H Ba Cl Cl Ba H H Ba Cl Cl Ba H H Ba Cl Cl Ba H H Ba Cl Na O O Na Na Na O O Na O O Na Na O O Na Na Na O O Na O O Na Na O O Na Na Na O O Na O O Na Na O O Na Na Na O O Na O O Na Na O O Na Na Na O O Na O O Na Na O O Na Na Na O O Na O O Na Na O O Na Na Na O O Na O O Na Na O O Na Na Na O O Na O O Na Na O O Na Na Na O O Na O O Na Na O O Na Na Na O O Na O O Na Na O O Na Na Na O O Na O O Na Na O O Na Na Na O O Na O O Na", "substrate_atoms": 72, "positions_from_the_learned_potential_A": [[2.19, 0.0, 7.27], [0.0, 2.18, 8.31], [4.37, 17.47, 9.81], [2.18, 2.18, 9.81], [2.18, 0.0, 11.29], [0.0, 2.18, 12.29], [2.18, 0.0, 14.49], [0.0, 2.18, 15.48], [0.0, 0.0, 16.98], [2.18, 2.18, 16.98], [2.18, 0.0, 18.48], [0.0, 2.18, 19.47], [2.18, 0.0, 21.68], [4.37, 2.05, 22.65], [0.02, 0.05, 24.4], [2.18, 2.09, 24.07], [2.22, 0.3, 26.11], [4.35, 2.69, 26.25], [2.19, 4.37, 7.27], [0.0, 6.55, 8.31], [4.37, 4.37, 9.81], [2.18, 6.55, 9.81], [2.18, 4.37, 11.29], [0.0, 6.55, 12.29], [2.18, 4.37, 14.49], [0.0, 6.55, 15.48], [0.0, 4.37, 16.98], [2.18, 6.55, 16.98], [2.18, 4.37, 18.48], [0.0, 6.55, 19.47], [2.18, 4.37, 21.68], [4.36, 6.63, 22.54], [4.35, 4.37, 23.74], [2.17, 6.64, 23.87], [2.16, 4.43, 25.01], [4.35, 6.34, 26.09], [2.19, 8.74, 7.27], [0.0, 10.92, 8.31], [4.37, 8.73, 9.81], [2.18, 10.92, 9.81], [2.18, 8.74, 11.29], [0.0, 10.92, 12.29], [2.18, 8.74, 14.49], [0.0, 10.92, 15.48], [0.0, 8.74, 16.98], [2.18, 10.92, 16.98], [2.18, 8.74, 18.48], [0.0, 10.92, 19.47], [2.18, 8.74, 21.68], [0.01, 10.99, 22.79], [4.37, 8.74, 24.09], [2.19, 10.9, 24.36], [2.18, 8.53, 25.58], [0.0, 10.36, 26.92], [2.19, 13.11, 7.27], [0.0, 15.29, 8.31], [4.37, 13.1, 9.81], [2.18, 15.29, 9.81], [2.18, 13.11, 11.29], [0.0, 15.29, 12.29], [2.18, 13.11, 14.49], [0.0, 15.29, 15.48], [0.0, 13.11, 16.98], [2.18, 15.29, 16.98], [2.18, 13.11, 18.48], [0.0, 15.29, 19.47], [2.18, 13.11, 21.68], [0.02, 15.28, 23.05], [0.03, 13.01, 24.54], [2.21, 15.26, 24.51], [2.24, 12.93, 26.2], [0.02, 15.47, 26.84], [0.25, 5.4, 48.73], [1.68, 3.79, 48.53], [3.19, 3.8, 48.54], [2.44, 7.61, 48.43], [2.44, 4.89, 46.76], [0.25, 8.83, 46.81], [1.01, 6.65, 46.88], [3.86, 6.65, 46.87], [2.44, 7.5, 45.2], [1.67, 9.59, 44.98], [3.2, 9.59, 44.99], [0.25, 5.62, 44.83], [0.25, 8.53, 43.39], [1.67, 6.69, 43.21], [3.21, 6.68, 43.21], [2.44, 4.59, 43.03], [2.44, 7.81, 41.41], [0.26, 5.91, 41.41], [1.01, 3.75, 41.41], [3.86, 3.75, 41.41], [2.44, 4.6, 39.8], [1.67, 6.69, 39.61], [3.21, 6.69, 39.61], [0.25, 8.53, 39.44], [0.25, 5.62, 38.0], [1.67, 3.77, 37.82], [3.21, 3.77, 37.82], [2.44, 7.51, 37.64], [2.44, 4.89, 36.02], [0.26, 8.82, 36.02], [1.01, 6.66, 36.02], [3.86, 6.66, 36.02], [2.44, 7.51, 34.4], [1.67, 9.6, 34.22], [3.21, 9.6, 34.22], [0.25, 5.62, 34.04], [0.24, 8.55, 32.62], [1.73, 6.67, 32.47], [3.25, 6.66, 32.39], [2.46, 4.53, 32.18], [2.37, 7.83, 30.63], [0.43, 5.82, 30.84], [0.94, 9.58, 30.64], [3.8, 9.56, 30.6], [3.39, 5.58, 28.47], [1.45, 6.59, 28.97], [2.27, 7.7, 28.29], [0.14, 8.39, 28.74], [0.25, 17.05, 48.73], [1.68, 15.44, 48.53], [3.19, 15.45, 48.54], [2.44, 1.78, 48.43], [2.44, 16.54, 46.76], [0.25, 3.01, 46.81], [1.01, 0.83, 46.88], [3.86, 0.82, 46.87], [2.44, 1.68, 45.2], [1.67, 3.76, 44.98], [3.2, 3.77, 44.99], [0.25, 17.27, 44.83], [0.25, 2.71, 43.39], [1.67, 0.86, 43.21], [3.21, 0.86, 43.21], [2.44, 16.24, 43.03], [2.44, 1.98, 41.41], [0.26, 0.09, 41.41], [1.01, 15.4, 41.41], [3.86, 15.4, 41.41], [2.44, 16.25, 39.8], [1.67, 0.86, 39.61], [3.21, 0.86, 39.61], [0.25, 2.71, 39.44], [0.25, 17.27, 38.0], [1.67, 15.42, 37.82], [3.21, 15.42, 37.82], [2.44, 1.68, 37.64], [2.44, 16.55, 36.02], [0.26, 3.0, 36.02], [1.01, 0.84, 36.02], [3.86, 0.84, 36.02], [2.44, 1.68, 34.4], [1.67, 3.77, 34.22], [3.21, 3.77, 34.22], [0.25, 17.27, 34.04], [0.25, 2.66, 32.73], [1.66, 0.9, 32.38], [3.19, 0.93, 32.35], [2.43, 16.29, 32.28], [2.39, 2.09, 30.52], [0.23, 0.12, 30.59], [0.67, 3.61, 30.73], [3.64, 4.01, 30.23], [2.42, 16.23, 29.07], [1.63, 0.8, 28.7], [3.14, 0.8, 28.71], [0.21, 2.55, 28.78], [0.25, 11.22, 48.73], [1.68, 9.62, 48.53], [3.19, 9.62, 48.54], [2.44, 13.43, 48.43], [2.44, 10.72, 46.76], [0.25, 14.66, 46.81], [1.01, 12.48, 46.88], [3.86, 12.47, 46.87], [2.44, 13.33, 45.2], [1.67, 15.41, 44.98], [3.2, 15.42, 44.99], [0.25, 11.44, 44.83], [0.25, 14.36, 43.39], [1.67, 12.51, 43.21], [3.21, 12.51, 43.21], [2.44, 10.42, 43.03], [2.44, 13.63, 41.41], [0.26, 11.74, 41.41], [1.01, 9.58, 41.41], [3.86, 9.57, 41.41], [2.44, 10.42, 39.8], [1.67, 12.51, 39.61], [3.21, 12.51, 39.61], [0.25, 14.36, 39.44], [0.25, 11.44, 38.0], [1.67, 9.6, 37.82], [3.21, 9.6, 37.82], [2.44, 13.33, 37.64], [2.44, 10.72, 36.02], [0.26, 14.65, 36.02], [1.01, 12.49, 36.02], [3.86, 12.49, 36.02], [2.44, 13.33, 34.4], [1.67, 15.42, 34.22], [3.21, 15.42, 34.22], [0.25, 11.45, 34.04], [0.24, 14.35, 32.66], [1.65, 12.5, 32.43], [3.18, 12.5, 32.42], [2.41, 10.41, 32.25], [2.38, 13.64, 30.69], [0.19, 11.7, 30.6], [0.98, 15.43, 30.68], [3.84, 15.42, 30.7], [2.34, 10.44, 28.96], [1.58, 12.57, 28.79], [3.08, 12.63, 28.78], [0.18, 14.2, 28.99]], "relaxed_positions_A": [[2.19, 0.0, 7.27], [0.0, 2.18, 8.31], [4.37, 17.47, 9.81], [2.18, 2.18, 9.81], [2.18, 0.0, 11.29], [0.0, 2.18, 12.29], [2.18, 0.0, 14.49], [0.0, 2.18, 15.48], [0.0, 0.0, 16.98], [2.18, 2.18, 16.98], [2.18, 0.0, 18.48], [0.0, 2.18, 19.47], [2.18, 0.0, 21.68], [4.37, 2.06, 22.61], [0.02, 0.06, 24.39], [2.18, 2.07, 24.07], [2.21, 0.3, 26.06], [4.34, 2.7, 26.29], [2.19, 4.37, 7.27], [0.0, 6.55, 8.31], [4.37, 4.37, 9.81], [2.18, 6.55, 9.81], [2.18, 4.37, 11.29], [0.0, 6.55, 12.29], [2.18, 4.37, 14.49], [0.0, 6.55, 15.48], [0.0, 4.37, 16.98], [2.18, 6.55, 16.98], [2.18, 4.37, 18.48], [0.0, 6.55, 19.47], [2.18, 4.37, 21.68], [4.36, 6.62, 22.51], [4.35, 4.37, 23.75], [2.17, 6.64, 23.87], [2.16, 4.43, 24.99], [4.36, 6.35, 26.15], [2.19, 8.74, 7.27], [0.0, 10.92, 8.31], [4.37, 8.73, 9.81], [2.18, 10.92, 9.81], [2.18, 8.74, 11.29], [0.0, 10.92, 12.29], [2.18, 8.74, 14.49], [0.0, 10.92, 15.48], [0.0, 8.74, 16.98], [2.18, 10.92, 16.98], [2.18, 8.74, 18.48], [0.0, 10.92, 19.47], [2.18, 8.74, 21.68], [0.01, 10.99, 22.74], [4.37, 8.75, 24.08], [2.2, 10.93, 24.35], [2.18, 8.54, 25.53], [0.01, 10.36, 26.94], [2.19, 13.11, 7.27], [0.0, 15.29, 8.31], [4.37, 13.1, 9.81], [2.18, 15.29, 9.81], [2.18, 13.11, 11.29], [0.0, 15.29, 12.29], [2.18, 13.11, 14.49], [0.0, 15.29, 15.48], [0.0, 13.11, 16.98], [2.18, 15.29, 16.98], [2.18, 13.11, 18.48], [0.0, 15.29, 19.47], [2.18, 13.11, 21.68], [0.02, 15.28, 22.97], [0.03, 13.02, 24.53], [2.2, 15.27, 24.49], [2.24, 12.95, 26.16], [0.02, 15.5, 26.88], [0.25, 5.4, 48.77], [1.68, 3.79, 48.58], [3.19, 3.8, 48.58], [2.43, 7.61, 48.48], [2.43, 4.89, 46.8], [0.25, 8.83, 46.86], [1.01, 6.65, 46.92], [3.86, 6.65, 46.92], [2.44, 7.5, 45.24], [1.67, 9.59, 45.03], [3.2, 9.59, 45.03], [0.25, 5.62, 44.87], [0.25, 8.53, 43.43], [1.67, 6.69, 43.26], [3.21, 6.69, 43.26], [2.44, 4.6, 43.07], [2.44, 7.81, 41.46], [0.25, 5.91, 41.46], [1.01, 3.75, 41.46], [3.86, 3.75, 41.46], [2.44, 4.6, 39.84], [1.67, 6.69, 39.66], [3.21, 6.69, 39.66], [0.25, 8.54, 39.48], [0.25, 5.62, 38.04], [1.67, 3.78, 37.86], [3.21, 3.77, 37.87], [2.44, 7.51, 37.68], [2.44, 4.9, 36.06], [0.25, 8.83, 36.06], [1.01, 6.66, 36.06], [3.86, 6.66, 36.07], [2.44, 7.51, 34.45], [1.67, 9.6, 34.26], [3.21, 9.6, 34.26], [0.25, 5.62, 34.09], [0.24, 8.54, 32.64], [1.72, 6.67, 32.51], [3.24, 6.66, 32.45], [2.44, 4.53, 32.19], [2.38, 7.84, 30.66], [0.41, 5.83, 30.87], [0.95, 9.59, 30.67], [3.81, 9.55, 30.64], [3.34, 5.57, 28.47], [1.44, 6.59, 29.06], [2.27, 7.68, 28.36], [0.13, 8.38, 28.72], [0.25, 17.05, 48.77], [1.68, 15.44, 48.58], [3.19, 15.45, 48.58], [2.43, 1.78, 48.48], [2.43, 16.54, 46.8], [0.25, 3.01, 46.86], [1.01, 0.83, 46.92], [3.86, 0.83, 46.92], [2.44, 1.68, 45.24], [1.67, 3.77, 45.03], [3.2, 3.77, 45.03], [0.25, 17.27, 44.87], [0.25, 2.71, 43.43], [1.67, 0.86, 43.26], [3.21, 0.86, 43.26], [2.44, 16.25, 43.07], [2.44, 1.98, 41.46], [0.25, 0.09, 41.46], [1.01, 15.4, 41.46], [3.86, 15.4, 41.46], [2.44, 16.25, 39.84], [1.67, 0.86, 39.66], [3.21, 0.86, 39.66], [0.25, 2.71, 39.48], [0.25, 17.27, 38.04], [1.67, 15.43, 37.86], [3.21, 15.42, 37.87], [2.44, 1.68, 37.68], [2.44, 16.55, 36.06], [0.25, 3.0, 36.06], [1.01, 0.84, 36.06], [3.86, 0.84, 36.07], [2.44, 1.68, 34.45], [1.67, 3.78, 34.26], [3.21, 3.77, 34.26], [0.25, 17.27, 34.09], [0.24, 2.65, 32.74], [1.66, 0.89, 32.44], [3.19, 0.92, 32.42], [2.42, 16.28, 32.29], [2.38, 2.07, 30.55], [0.23, 0.1, 30.57], [0.69, 3.62, 30.76], [3.65, 3.99, 30.29], [2.42, 16.21, 29.03], [1.64, 0.79, 28.75], [3.15, 0.79, 28.79], [0.22, 2.54, 28.79], [0.25, 11.22, 48.77], [1.68, 9.62, 48.58], [3.19, 9.62, 48.58], [2.43, 13.43, 48.48], [2.43, 10.72, 46.8], [0.25, 14.66, 46.86], [1.01, 12.48, 46.92], [3.86, 12.48, 46.92], [2.44, 13.33, 45.24], [1.67, 15.42, 45.03], [3.2, 15.42, 45.03], [0.25, 11.45, 44.87], [0.25, 14.36, 43.43], [1.67, 12.51, 43.26], [3.21, 12.51, 43.26], [2.44, 10.42, 43.07], [2.44, 13.63, 41.46], [0.25, 11.74, 41.46], [1.01, 9.58, 41.46], [3.86, 9.58, 41.46], [2.44, 10.42, 39.84], [1.67, 12.51, 39.66], [3.21, 12.51, 39.66], [0.25, 14.36, 39.48], [0.25, 11.45, 38.04], [1.67, 9.6, 37.86], [3.21, 9.6, 37.87], [2.44, 13.33, 37.68], [2.44, 10.72, 36.06], [0.25, 14.65, 36.06], [1.01, 12.49, 36.06], [3.86, 12.49, 36.07], [2.44, 13.34, 34.45], [1.67, 15.43, 34.26], [3.21, 15.43, 34.26], [0.25, 11.45, 34.09], [0.24, 14.35, 32.67], [1.65, 12.5, 32.48], [3.18, 12.5, 32.47], [2.41, 10.41, 32.26], [2.38, 13.62, 30.71], [0.18, 11.7, 30.57], [0.98, 15.41, 30.71], [3.84, 15.4, 30.73], [2.33, 10.42, 28.92], [1.59, 12.56, 28.82], [3.09, 12.61, 28.82], [0.18, 14.19, 28.99]], "largest_force_eV_per_A": 0.058}, "notes_on_the_results": {"warnings": ["The joined cell has rearranged, moving an atom of O in NaO by 1.5 Å, and another search could end elsewhere.", "Alone, the slab of NaO has rearranged, moving an atom of Na by 1.7 Å, much as in the joined cell. Its bare levels are that slab's, and the work is measured against it."]}, "run_times": ["structure search with the learned potential PET-MAD and D3 (216 atoms): 517 s on 16 vCPUs (AMD EPYC).", "r²SCAN+rVV10 potentials and edges of a bulk crystal in our DFT code, 2 runs (6 to 12 atoms): 5 to 7 s each on 16 vCPUs (AMD EPYC).", "HSE06 band edges of a bulk crystal in our DFT code, 2 runs (6 to 12 atoms): 6 to 8 s each on 16 vCPUs (AMD EPYC).", "r²SCAN+rVV10 relaxation of a slab in our DFT code, 3 runs (72 to 216 atoms): 42 to 1,340 s each on 16 vCPUs (Intel Xeon).", "r²SCAN+rVV10 single point of a slab in our DFT code, 3 runs (72 to 216 atoms): 63 to 381 s each on 16 vCPUs (Intel Xeon)."]}